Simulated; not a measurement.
{"material": "Fd-3m ZnCr₂O₄(110) on P-43m Cu₃NbSe₄(110)", "family": "junctions of semiconductors and insulators", "design": {"substrate": "Cu3NbSe4", "film": "ZnCr2O4", "fit": 1}, "method": "One abrupt interface between two stoichiometric slabs in vacuum, at 0 K, with the film strained to the substrate. Indices are on the axes of each space group's standard setting. Each crystal was relaxed beforehand in r²SCAN+rVV10 in VASP. The learned potential PET-MAD ranked its faces and endings, and with D3 chose the arrangement, and but for magnetic metals and some other magnets set the film's thinning and inner displacements and each slab's far face, which DFT holds as they are. r²SCAN+rVV10 in our DFT code (PAW, 480 eV, dipole correction) relaxed up to 6 Å on each side of the interface, and the same atoms of each slab alone, for up to three pairs of endings. The values are those of the pair with the highest work of separation less the cost of its two cuts, which is the potential's less what the bare slabs gain in DFT. Band edges are those of the unstrained bulk crystals in HSE06, plus any spin–orbit shift from r²SCAN in VASP, lined up by the atoms' potentials in each slab's middle, and followed to the interface along any field there.", "check_against_measurements": {"summary": "The valence offsets were compared with published measurements on 103 pairs, whatever face was measured, and the conduction offsets on 40, many of them derived from measured gaps. They were 0.91 and 0.93 eV off (root mean square). Half of the valence offsets were within 0.38 eV, but 19 missed by over 1 eV, and the worst by 3.9 eV. Sorted afterwards, those with a face that is said to be made neutral by a partly filled plane, or with a warning of a field, did no better than predicting no change, and those with a gap of over 6 eV were about 1.2 eV off. The work and the dipole are unchecked. About a fifth of the library was added after this comparison: most of its magnets, ordered alloys and semimetals, every crystal of over 24 atoms, and those with Pr, Nd or a noble gas.", "properties": {"valence offset": {"bar": "missed, with a mean error in a change of 0.92 eV, against a bar of 0.35 and 1.76 for predicting no change", "least_change_taken_as_resolved": "0.95 eV"}, "conduction offset": {"bar": "missed, with a mean error in a change of 0.70 eV, against a bar of 0.35 and 1.42 for predicting no change", "least_change_taken_as_resolved": "0.95 eV"}}}, "warnings": ["HSE06 can miss a magnet's gap by over 1 eV. It makes those of iron(III)'s and chromium(III)'s oxides too wide, and those of manganese(II)'s compounds too narrow.", "Nothing tests how far the two crystals would react in time, or whether this interface could be grown. Other faces, endings or oxygen contents can give very different values."], "caution": "Some of these results are doubtful; see the notes after them.", "substrate": {"formula": "Cu3NbSe4", "space_group": "P-43m", "lattice_lengths_A": [5.622, 5.622, 5.622], "face": "(110)", "cells_in_the_ending": 1, "outer_planes_before_relaxing": "CuSe, CuNbSe₂ at 2.0 Å (the cut goes through a plane of Cu₂Se₂, and leaves it partly filled, with CuSe)", "on_the_relaxed_bare_face": "each element's outermost atom lies at a depth of 0.0 Å for Se, 0.4 Å for Cu and 2.0 Å for Nb", "hse06_gap_eV": 2.15, "r2scan_rvv10_gap_without_spin_orbit_coupling_eV": 1.51, "spin_orbit_coupling_included": true, "bare_ionisation_energy_eV": 5.36, "bare_electron_affinity_eV": 3.22}, "film": {"formula": "ZnCr2O4", "space_group": "Fd-3m", "lattice_lengths_A": [8.343, 8.343, 8.243], "face": "(110)", "cells_in_the_ending": 1, "outer_planes_before_relaxing": "CrO₂, Zn₂Cr₂O₄ at 1.6 Å, Cr₂O₄ at 3.1 Å (the cut goes through a plane of Cr₂O₄, and leaves it partly filled, with CrO₂)", "on_the_relaxed_bare_face": "each element's outermost atom lies at a depth of 0.0 Å for O, 0.4 Å for Cr and 1.5 Å for Zn", "space_group_note": "The group is that without the spins. The cell was relaxed in a magnetic order of lower symmetry.", "note": "The lattice lengths are the unstrained crystal's, and the bare levels the strained film's.", "hse06_gap_eV": 4.26, "r2scan_rvv10_gap_without_spin_orbit_coupling_eV": 2.34, "spin_orbit_coupling_included": false, "bare_ionisation_energy_eV": 6.93, "bare_electron_affinity_eV": 2.67}, "fit": "1 cell of ZnCr₂O₄(110) on 1 of Cu₃NbSe₄(110), with [1-10] along [001], in 44.7 Å² and 146 atoms; the film is strained by −3.5% and −4.7% in the plane and +3.5% along its normal", "values": {"valence_offset_eV": -1.38, "conduction_offset_eV": 0.73, "work_of_separation_J_per_m2": 1.32, "shortest_distance_across_A": 1.95, "interface_dipole_eV": 0.18, "alignment": "straddling (type I), with the lower conduction edge in Cu₃NbSe₄ and the higher valence edge in Cu₃NbSe₄"}, "standard_errors": {}, "definitions": {"valence_offset_eV": "The film's valence edge less the substrate's.", "conduction_offset_eV": "The film's conduction edge less the substrate's.", "work_of_separation_J_per_m2": "The energy to part the interface into two relaxed slabs, with the film still strained.", "shortest_distance_across_A": "The shortest distance between an atom of the substrate and one of the film.", "interface_dipole_eV": "How far joining raises the film's levels against the substrate's, from where a common vacuum level puts them."}, "search": ["the learned potential PET-MAD, with D3's dispersion, relaxed 32 placings, and has a work of separation of 1.25 J/m² for this one", "Cu₃NbSe₄ ends, before relaxing and in one cell of its face, in CuSe, CuNbSe₂ at 2.0 Å (the cut goes through a plane of Cu₂Se₂, and leaves it partly filled, with CuSe)", "ZnCr₂O₄ ends, before relaxing and in one cell of its face, in CrO₂, Zn₂Cr₂O₄ at 1.6 Å, Cr₂O₄ at 3.1 Å (the cut goes through a plane of Cr₂O₄, and leaves it partly filled, with CrO₂)", "the potential has no spin, and was given Ga in place of Cr"], "other_endings": [], "bonding": "shortest distance across 1.95 Å (O–Cu, the film's atom first); contacts within 1.17 times their covalent radii and 0.7 Å of both atoms' shortest: O–Cu 2.2 per nm² at 1.95 Å, O–Nb 2.2 per nm² at 2.14 Å, Zn–Se 2.2 per nm² at 2.49 Å, Cr–Se 2.2 per nm² at 2.51 Å", "magnetism": ["bulk ZnCr₂O₄ is antiferromagnetic, with 2.8 µB on Cr, which came lowest from 2 collinear starts in VASP's r²SCAN before it was relaxed, by 16 meV for each magnetic atom; longer and non-collinear orders weren't tried, and the real crystal's may differ", "in our DFT code's spheres, which differ from VASP's, its magnetic atoms nearest the interface have 2.2 µB on Cr, against 2.1 µB on Cr at the bare face; inside the slab they have 2.3 µB on Cr", "ZnCr₂O₄'s cells are counted as magnetic ones, and its slab's moments needn't cancel", "ZnCr₂O₄'s edges leave out spin–orbit coupling", "with spins started as in the bulk, the joined cell has 0.0 µB, and its parts 0.0"], "moments_of_the_structures_atoms_bohr_magnetons": [-0.0, -0.0, 0.0, 0.0, -0.0, -0.0, -0.0, -0.0, 0.0, -0.0, -0.0, 0.0, -0.0, 0.0, -0.0, 0.0, -0.0, -0.0, 0.0, 0.0, 0.0, -0.0, 0.0, -0.0, 0.0, -0.0, 0.0, 0.0, -0.0, 0.0, 0.0, 0.0, 0.0, 0.0, 0.0, 0.0, 0.0, -0.0, 0.0, 0.0, 0.01, 0.0, 0.0, -0.02, -0.0, 0.02, -0.01, -0.0, 0.03, -2.1, 0.03, 0.0, -0.0, 2.16, 2.16, 0.03, 0.01, 0.01, 0.03, -0.01, 0.02, -2.28, -2.3, 0.01, 0.0, 0.0, 0.0, 2.31, 2.31, -0.0, 0.01, 0.01, -0.0, 0.0, 0.01, -2.32, -2.31, 0.01, 0.01, 0.0, 0.0, 2.31, 2.31, 0.01, 0.01, 0.01, 0.01, 0.01, 0.01, -2.32, -2.32, 0.0, 0.01, 0.0, 0.0, 2.31, 2.31, 0.01, 0.01, 0.01, 0.01, 0.01, 0.0, -2.32, -2.32, 0.01, 0.01, 0.0, 0.0, 2.31, 2.31, 0.01, 0.01, 0.01, 0.01, 0.01, 0.01, -2.31, -2.32, 0.0, 0.01, 0.0, 0.0, 2.33, 2.33, -0.0, 0.0, 0.0, -0.0, 0.01, 0.01, -2.32, -2.26, 0.02, -0.01, 0.0, -0.0, 2.22, 2.18, 0.02, 0.0, -0.0, 0.03, 0.02, -2.25, -0.02], "structure": {"cell_A": [[5.622, 0.0, 0.0], [0.0, 7.951, 0.0], [0.0, 0.0, 60.48]], "symbols": "Se Cu Cu Nb Se Se Se Cu Cu Se Cu Nb Se Se Se Cu Cu Se Cu Nb Se Se Se Cu Cu Se Cu Nb Se Se Se Cu Cu Se Cu Nb Se Se Se Cu Cu Se Cu Nb Se Se Cu Se O Cr O Zn Zn Cr Cr O O O O O O Cr Cr O O Zn Zn Cr Cr O O O O O O Cr Cr O O Zn Zn Cr Cr O O O O O O Cr Cr O O Zn Zn Cr Cr O O O O O O Cr Cr O O Zn Zn Cr Cr O O O O O O Cr Cr O O Zn Zn Cr Cr O O O O O O Cr Cr O O Zn Zn Cr Cr O O O O O Cr O", "substrate_atoms": 48, "positions_from_the_learned_potential_A": [[4.3, 0.24, 7.3], [3.05, 2.12, 7.79], [0.01, 0.03, 9.31], [2.81, 7.94, 9.27], [1.38, 2.06, 9.41], [1.4, 6.0, 9.27], [4.23, 3.98, 11.28], [2.76, 5.95, 11.26], [2.85, 1.96, 11.33], [4.21, 7.91, 11.28], [0.0, 3.98, 13.28], [2.81, 3.98, 13.28], [1.4, 5.98, 13.28], [1.4, 1.98, 13.28], [4.23, 0.0, 15.25], [2.81, 1.99, 15.27], [2.81, 5.96, 15.27], [4.23, 3.98, 15.28], [0.0, 0.0, 17.25], [2.81, 0.0, 17.25], [1.4, 2.0, 17.25], [1.4, 5.95, 17.25], [4.23, 3.98, 19.23], [2.81, 5.96, 19.24], [2.81, 1.99, 19.24], [4.23, 0.0, 19.25], [0.0, 3.98, 21.23], [2.81, 3.98, 21.23], [1.4, 5.98, 21.23], [1.4, 1.98, 21.23], [4.23, 0.0, 23.2], [2.81, 1.99, 23.22], [2.81, 5.96, 23.22], [4.23, 3.98, 23.23], [0.0, 0.0, 25.2], [2.81, 0.0, 25.2], [1.4, 2.0, 25.2], [1.4, 5.95, 25.2], [4.11, 3.89, 27.17], [2.88, 5.89, 27.12], [2.78, 1.95, 27.26], [4.23, 7.93, 27.2], [5.62, 3.99, 28.93], [2.75, 4.07, 29.37], [1.37, 6.04, 28.92], [1.28, 1.95, 29.1], [2.79, 6.4, 30.79], [4.61, 4.73, 30.92], [1.85, 3.76, 53.18], [1.85, 2.1, 52.69], [1.85, 0.22, 52.71], [1.85, 4.93, 51.69], [4.66, 3.01, 51.09], [3.16, 7.88, 51.27], [0.54, 7.88, 51.27], [0.36, 6.07, 51.29], [0.51, 1.9, 51.32], [3.18, 1.9, 51.31], [3.34, 6.07, 51.29], [1.85, 0.16, 49.88], [4.66, 0.01, 50.05], [4.66, 5.99, 49.91], [1.85, 2.05, 49.74], [1.85, 3.95, 49.68], [4.66, 4.1, 49.61], [4.66, 0.93, 48.3], [1.85, 7.05, 48.24], [0.46, 4.06, 48.28], [3.24, 4.06, 48.28], [3.14, 2.11, 48.27], [3.4, 5.98, 48.29], [0.29, 5.98, 48.29], [0.55, 2.11, 48.27], [4.66, 4.12, 46.9], [1.85, 3.96, 46.9], [1.85, 2.05, 46.76], [4.66, 6.03, 46.76], [4.66, 7.93, 46.61], [1.85, 0.15, 46.61], [1.85, 4.95, 45.23], [4.66, 3.13, 45.23], [3.25, 0.06, 45.23], [0.44, 0.06, 45.23], [0.32, 6.1, 45.23], [0.56, 1.98, 45.23], [3.13, 1.98, 45.23], [3.38, 6.1, 45.23], [1.85, 0.14, 43.85], [4.66, 7.93, 43.85], [4.66, 6.03, 43.71], [1.85, 2.05, 43.7], [1.85, 3.96, 43.56], [4.66, 4.12, 43.56], [4.66, 0.97, 42.18], [1.85, 7.11, 42.18], [0.44, 4.04, 42.18], [3.25, 4.04, 42.18], [3.13, 2.12, 42.18], [3.38, 5.96, 42.18], [0.32, 5.96, 42.18], [0.56, 2.12, 42.18], [4.66, 4.12, 40.8], [1.85, 3.96, 40.8], [1.85, 2.05, 40.65], [4.66, 6.03, 40.65], [4.66, 7.93, 40.51], [1.85, 0.15, 40.51], [1.85, 4.95, 39.13], [4.66, 3.13, 39.13], [3.25, 0.06, 39.13], [0.44, 0.06, 39.13], [0.32, 6.1, 39.13], [0.56, 1.98, 39.13], [3.13, 1.98, 39.13], [3.38, 6.1, 39.13], [1.85, 0.14, 37.74], [4.66, 7.93, 37.74], [4.66, 6.03, 37.6], [1.85, 2.05, 37.6], [1.85, 3.96, 37.46], [4.66, 4.12, 37.46], [4.66, 0.98, 36.1], [1.85, 7.05, 36.15], [0.44, 4.04, 36.09], [3.26, 4.04, 36.08], [3.13, 2.11, 36.07], [3.4, 5.96, 36.06], [0.3, 5.96, 36.06], [0.57, 2.12, 36.07], [4.66, 4.05, 34.68], [1.83, 3.96, 34.68], [1.84, 2.09, 34.59], [4.67, 5.97, 34.5], [4.7, 0.04, 34.38], [1.84, 0.2, 34.52], [1.84, 4.92, 32.94], [4.63, 3.21, 32.91], [3.23, 0.03, 33.22], [0.56, 7.9, 33.13], [0.35, 6.1, 33.11], [0.46, 1.86, 32.87], [3.13, 1.96, 32.99], [3.31, 6.14, 33.16], [1.99, 0.06, 31.7], [1.8, 1.99, 31.53], [1.89, 3.82, 31.34]], "relaxed_positions_A": [[4.3, 0.24, 7.3], [3.05, 2.12, 7.79], [0.01, 0.03, 9.31], [2.81, 7.94, 9.27], [1.38, 2.06, 9.41], [1.4, 6.0, 9.27], [4.23, 3.98, 11.28], [2.76, 5.95, 11.26], [2.85, 1.96, 11.33], [4.21, 7.91, 11.28], [0.0, 3.98, 13.28], [2.81, 3.98, 13.28], [1.4, 5.98, 13.28], [1.4, 1.98, 13.28], [4.23, 0.0, 15.25], [2.81, 1.99, 15.27], [2.81, 5.96, 15.27], [4.23, 3.98, 15.28], [0.0, 0.0, 17.25], [2.81, 0.0, 17.25], [1.4, 2.0, 17.25], [1.4, 5.95, 17.25], [4.23, 3.98, 19.23], [2.81, 5.96, 19.24], [2.81, 1.99, 19.24], [4.23, 0.0, 19.25], [0.0, 3.98, 21.23], [2.81, 3.98, 21.23], [1.4, 5.98, 21.23], [1.4, 1.98, 21.23], [4.23, 0.0, 23.2], [2.81, 1.99, 23.22], [2.81, 5.96, 23.22], [4.23, 3.98, 23.23], [0.0, 0.0, 25.2], [2.81, 0.0, 25.2], [1.4, 2.0, 25.2], [1.4, 5.95, 25.2], [4.08, 3.89, 27.18], [2.86, 5.9, 27.14], [2.74, 1.93, 27.26], [4.23, 7.94, 27.21], [5.58, 4.05, 28.94], [2.74, 4.11, 29.4], [1.35, 6.07, 28.93], [1.24, 2.01, 29.13], [2.79, 6.46, 30.77], [4.59, 4.8, 30.96], [1.88, 3.75, 53.2], [1.88, 2.09, 52.71], [1.88, 0.22, 52.73], [1.88, 4.92, 51.71], [4.69, 3.0, 51.11], [3.19, 7.88, 51.29], [0.57, 7.88, 51.29], [0.39, 6.07, 51.31], [0.54, 1.9, 51.34], [3.21, 1.9, 51.33], [3.37, 6.07, 51.31], [1.88, 0.15, 49.9], [4.69, 0.0, 50.07], [4.69, 5.98, 49.93], [1.88, 2.05, 49.76], [1.88, 3.94, 49.7], [4.69, 4.1, 49.63], [4.69, 0.92, 48.32], [1.88, 7.05, 48.26], [0.49, 4.06, 48.3], [3.26, 4.06, 48.3], [3.17, 2.1, 48.29], [3.43, 5.97, 48.31], [0.32, 5.97, 48.31], [0.58, 2.1, 48.29], [4.69, 4.11, 46.92], [1.88, 3.95, 46.92], [1.88, 2.05, 46.78], [4.69, 6.02, 46.77], [4.69, 7.93, 46.63], [1.88, 0.14, 46.63], [1.88, 4.94, 45.25], [4.69, 3.12, 45.25], [3.28, 0.06, 45.25], [0.47, 0.06, 45.25], [0.35, 6.09, 45.25], [0.59, 1.98, 45.25], [3.16, 1.98, 45.25], [3.4, 6.09, 45.25], [1.88, 0.14, 43.87], [4.69, 7.93, 43.87], [4.69, 6.02, 43.72], [1.88, 2.05, 43.72], [1.88, 3.95, 43.58], [4.69, 4.12, 43.58], [4.69, 0.97, 42.2], [1.88, 7.1, 42.2], [0.47, 4.03, 42.2], [3.28, 4.03, 42.2], [3.16, 2.12, 42.2], [3.4, 5.95, 42.2], [0.35, 5.95, 42.2], [0.59, 2.11, 42.2], [4.69, 4.11, 40.82], [1.88, 3.95, 40.81], [1.88, 2.05, 40.67], [4.69, 6.02, 40.67], [4.69, 7.93, 40.53], [1.88, 0.14, 40.53], [1.88, 4.94, 39.15], [4.69, 3.12, 39.14], [3.28, 0.06, 39.15], [0.47, 0.06, 39.15], [0.35, 6.09, 39.15], [0.59, 1.98, 39.15], [3.16, 1.98, 39.15], [3.4, 6.09, 39.14], [1.88, 0.14, 37.76], [4.69, 7.93, 37.76], [4.69, 6.02, 37.62], [1.88, 2.05, 37.62], [1.88, 3.95, 37.48], [4.69, 4.12, 37.48], [4.69, 0.98, 36.12], [1.88, 7.07, 36.14], [0.47, 4.04, 36.09], [3.28, 4.04, 36.09], [3.13, 2.08, 36.08], [3.43, 5.98, 36.13], [0.34, 5.98, 36.13], [0.62, 2.09, 36.09], [4.69, 4.04, 34.72], [1.87, 4.01, 34.73], [1.86, 2.09, 34.56], [4.7, 6.0, 34.58], [4.75, 0.02, 34.44], [1.88, 0.16, 34.47], [1.88, 4.9, 32.95], [4.67, 3.26, 32.91], [3.27, 0.01, 33.2], [0.56, 7.89, 33.13], [0.39, 6.08, 33.18], [0.57, 1.98, 32.99], [3.16, 2.01, 33.02], [3.32, 6.11, 33.28], [1.98, -0.01, 31.76], [1.85, 1.99, 31.56], [1.88, 3.83, 31.34]], "largest_force_eV_per_A": 0.034}, "notes_on_the_results": {"warnings": ["Cu₃NbSe₄'s bare levels, and so the dipole, are those of its partly filled plane, and may be far from a real surface's. So may the line-up, where the crystals hardly bond.", "In the slab of ZnCr₂O₄, the elements' potentials have shifted from the bulk's by amounts that differ by 0.27 eV, and their mean places its edges.", "Alone, the slab of ZnCr₂O₄ has states deep in its gap, as a face that isn't fully reconstructed does. Its bare levels, the dipole and the work may therefore be far from a real surface's, and so may the line-up where the crystals hardly bond."]}, "run_times": ["structure search with the learned potential PET-MAD and D3 (146 atoms): 348 s on 16 vCPUs (Intel Xeon).", "r²SCAN+rVV10 potentials and edges of a bulk crystal in our DFT code, 2 runs (8 to 14 atoms): 6 to 23 s each on 16 vCPUs (AMD EPYC).", "HSE06 band edges of a bulk crystal in our DFT code, 2 runs (8 to 14 atoms): 23 to 87 s each on 16 vCPUs (AMD EPYC).", "r²SCAN+rVV10 relaxation of a slab in our DFT code, 3 runs (48 to 146 atoms): 92 to 3,484 s each on 16 vCPUs (Intel Xeon).", "r²SCAN+rVV10 single point of a slab in our DFT code (146 atoms): 320 s on 60 vCPUs (Intel Xeon).", "r²SCAN+rVV10 single point of a slab in our DFT code, 2 runs (48 to 98 atoms): 42 to 188 s each on 16 vCPUs (AMD EPYC, Intel Xeon)."]}